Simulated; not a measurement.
{"formula": "Zr6Sn2Si", "space_group": "P-62m", "property": "orbital make-up of the electronic states", "method": {"name": "r²SCAN, with Löwdin's projections of the states", "program": "our DFT code", "known_error": "In our tests on 61 crystals, our DFT code and VASP agreed within 0.05 eV on a centre and 1 point on a share nine times in ten, but another choice of orbitals often changes a share by 10 to 60% of itself, and typically moves a centre by 0.1 eV, or by 0.3 for an early metal's d and 0.7 for a metal's p."}, "notes": ["Our DFT code projects the states on free atoms' orbitals, made orthogonal by Löwdin's method, and our own script averages over energy, so counts and shares are approximate.", "A shell's centre is the mean energy of the middle 80% of its filled states, over all its element's atoms, and its marks are the means around their 10% and 90% points. Its count includes its share of the bonds, so a formally empty shell has one too.", "Energies are from the Fermi level, and states are counted down to −17 eV. A shell may have gaps between its marks, so its centre is a mean and needn't be a level. Weight in a distant band can pull a mark far out, and the centre too.", "Densities of states are of both spins, and are converged to about 5%, except beside narrow peaks and in dips. Those at the Fermi level are averaged over about 0.1 eV, so beside a steep edge they take in its tail.", "The rest of the states lies in shells that aren't named, such as most elements' outer s, or in no orbital, as between the atoms. Most metals' empty p shells aren't projected on, so their neighbours' counts and shares take in part of that weight.", "These states are calculated without spin–orbit coupling, which would split Sn 5p."], "structure": {"cell": {"a": 7.677, "c": 3.865}, "sites": [["Zr", "3f", 0.2441, 0, 0], ["Zr", "3g", 0.6079, 0, 0.5], ["Sn", "2c", "1/3", "2/3", 0], ["Si", "1b", 0, 0, 0.5]], "relaxed_in": "r²SCAN", "starting_structure": "a guess, made by putting other elements into another crystal's structure, and relaxing or resizing it with learned potentials"}, "values": {"filled_shells": {"Zr 4d": {"electrons_per_atom": 3.1, "centre_eV": -1.46, "lower_mark_eV": -4.5, "upper_mark_eV": -0.4}, "Sn 5s": {"electrons_per_atom": 1.3, "centre_eV": -7.76, "lower_mark_eV": -8.5, "upper_mark_eV": -5.7}, "Sn 5p": {"electrons_per_atom": 3.1, "centre_eV": -2.5, "lower_mark_eV": -4.1, "upper_mark_eV": -1.0}, "Si 3p": {"electrons_per_atom": 3.0, "centre_eV": -2.79, "lower_mark_eV": -4.0, "upper_mark_eV": -1.4}}, "states_at_the_fermi_level_per_eV_per_atom": 0.37, "mean_states_per_eV_per_atom_in_ranges_from_the_fermi_level": {"−1.5 to 0 eV": 0.97, "−0.3 to 0 eV": 0.48, "0 to 0.3 eV": 0.37, "0 to 1.5 eV": 0.69}, "shares_at_the_fermi_level_percent": {"Zr 4d": 88, "Sn 5p": 6, "Si 3p": 1, "the rest": 5}, "states_at_the_fermi_level_per_eV_per_atom_of_its_element": {"Zr 4d": 0.49, "Sn 5s": 0.004, "Sn 5p": 0.1, "Si 3p": 0.024}}, "ground_state": {"method": "r²SCAN", "program": "our DFT code", "energy_above_hull_meV_per_atom": 0, "magnetic_order": "none"}, "notes_on_the_results": {"notes": ["Within 1.5 eV of the Fermi level the density of states, per eV and atom and averaged over about 0.1 eV, is highest (1.76) at −0.85 eV. It stays above half of that from −1.03 to −0.28 eV. Within 1.5 eV of the Fermi level it is lowest (0.24) at the lower end of that range."]}, "run_times": {"this_property": ["Our DFT code, r²SCAN single point with density of states (9 atoms, 324 k-points, 1,700-point k-mesh for the density of states): 21 s on 16 vCPUs (AMD EPYC)."]}}